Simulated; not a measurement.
{"subject": "Diffusion of Mg in place of Al, with one Al vacancy, along the Σ3 (112)[1-10] symmetric tilt boundary of Al3Sc (L12)", "series": ["Vacancies, alone or with a guest, diffusing along the Σ3 (112)[1-10] symmetric tilt boundary of Al3Sc (L12), in which the moving element changes", "Diffusion of Mg in place of Al, with one Al vacancy, along grain boundaries of Al3Sc (L12), in which the boundary changes"], "method": "Plane-wave PAW r²SCAN, at a cutoff of 330 eV, with no spin–orbit coupling, zero-point energy, tunnelling or entropy. The periodic cell has 240 sites and one defect, 13.6 Å from its images. Its size is fixed, as are the atoms at its second boundary, 12.8 Å away. The perfect crystal's cell has 108 sites, and meshes that are about as dense. A learned potential proposed the defect's forms and the hops between them, some of several atoms at once, within about 4.5 Å of the boundary. An optimiser of ours then relaxed on r²SCAN's forces the forms that might be lowest, and the forms and saddles of the lowest routes, aiming at 0.03 eV/Å, on 2 k-points and with a Gaussian smearing of 0.25 eV. Those runs had no spin. It passed by those of the host's hops that the potential, corrected by the case's DFT results, put about 0.3 eV or more under their route's top. Hops in which atoms pass from site to site in a ring round the cell, or that take an antisite about half its width from the rest of the defect, were left out. Each relaxed hop was traced from end to end, in steps that move no atom by more than about 1 Å, so a short one may have no points but its ends and its top. No frequencies were calculated. Each energy is a single point on 15 k-points, with a search for lower electronic states, extrapolated from a smearing of 0.15 eV. There the program solves a few k-points and interpolates to the rest, and the search's trials take a coarser mesh. The other methods are such single points on r²SCAN's deciding structures, on 15 k-points, scaled to their own volume of Al3Sc: PBEsol (300 eV, lengths × 0.9961) and RPBE (300 eV, lengths × 1.0128). Lengths, charges and moments are r²SCAN's. A route is a chain of hops that carries Mg on without end, at least partly along the named direction, and its migration barrier is its highest point over that defect's lowest form. A guest and its vacancy or extra atom travel together, within about half the cell's width, so routes on which they part are left out. Of the host's atoms only Al was sent from site to site, so forms and routes with antisites weren't sought, though any that turned up count. They could raise or lower the barrier. Each migration barrier counts from the lowest state in its own cell, so where the boundary binds the mover it can have a higher one than the crystal and still carry more.", "known_errors": "In random cases without a gap, a second search, twice as hard and on another potential, changed the easiest direction's value by 0.03 eV on average (2% of the mean value), and by over 0.1 eV in 4 of 32, and the other direction's by 0.02 eV on average (1% of the mean value), and by over 0.1 eV in 3 of 32. In tests, mostly of metals' grain boundaries, a new search in a cell of about twice the area changed the easiest direction's value by 0.15 eV on average (8% of the mean value), and by over 0.1 eV in 7 of 12, and the other direction's by 0.13 eV on average (6% of the mean value), and by over 0.1 eV in 3 of 11. One ordered boundary or interface at 0 K isn't a real one, which is more disordered and has many routes. ", "lab_check": "Too few measurements could be compared to pass or fail our migration barriers in conducting compounds. The mean error of r²SCAN was 1.56 eV for 3 loosely measured activation energies of guests in films of TiN (205% of their size, with all of ours too high). Such measurements disagree widely, and a film may have open gaps between its grains.", "clean_boundary": {"method": "r²SCAN", "crystal": "L12", "sigma": 3, "disorientation_deg": 60.0, "energy_J_m2": 0.94, "excess_volume_A": 0.29, "roomiest_hole_radius_A": 2.17, "roomiest_hole_radius_in_the_bulk_A": 2.04, "repeat_in_coincidence_cells": 2, "found_by": "A search of 9,263 trials on interatomic potentials, ranked by the learned PET-MAD, varied the grains' slide, the boundary's number of atoms and its repeat, at the crystal's composition. r²SCAN relaxed the lowest candidates, and this is the lowest of those that ended soundly, or the simplest that ties with it. Another form lies within 3% of its energy.", "parted_faces": "That work of separation is to the faces that its cut leaves. "}, "in_the_perfect_crystal": [{"defect": "Mg in place of Al, with one Al vacancy", "searched": {"PET-MAD": {"starts": 30, "forms": 9, "paths": 35}, "r²SCAN": {"forms": 11, "paths": 3, "further_tops_looked_at": 10}}, "forms": [{"form": "A", "Mg": {"neighbours_A": {"Al": [2.91, 2.91, 2.91, 2.91, 2.91, 2.91, 2.91, 2.91], "Sc": [2.94, 2.94, 2.94, 2.94]}, "next_atom_beyond_those_A": 4.08, "Voronoi_volume_A3": 17.6, "from_the_nearest_Al_site_A": 0.0, "Bader_charge_e": 1.47}, "emptiest_Al_site_before_it_was_emptied": {"neighbours_A": {"Sc": [2.89, 2.89, 2.89, 2.89], "Al": [2.89, 2.89, 2.89, 2.89, 2.89, 2.89, 2.89, 2.89]}, "next_atom_beyond_those_A": 4.09, "Voronoi_volume_A3": 17.1}, "nearest_atom_to_that_site_now_A": 2.85, "Mg_to_that_A": 7.08, "over_the_lowest_form_eV": {"r²SCAN": 0.0}}, {"form": "B", "Mg": {"neighbours_A": {"Al": [2.9, 2.9, 2.91, 2.91, 2.91, 2.91, 2.91, 2.91], "Sc": [2.94, 2.94, 2.94, 2.94]}, "next_atom_beyond_those_A": 4.08, "Voronoi_volume_A3": 17.6, "from_the_nearest_Al_site_A": 0.0, "Bader_charge_e": 1.47}, "emptiest_Al_site_before_it_was_emptied": {"neighbours_A": {"Sc": [2.89, 2.89, 2.89, 2.89], "Al": [2.89, 2.89, 2.89, 2.89, 2.89, 2.89, 2.89, 2.89]}, "next_atom_beyond_those_A": 4.09, "Voronoi_volume_A3": 17.1}, "nearest_atom_to_that_site_now_A": 2.86, "Mg_to_that_A": 7.64, "over_the_lowest_form_eV": {"r²SCAN": 0.01}}, {"form": "C", "Mg": {"neighbours_A": {"Al": [2.9, 2.9, 2.9, 2.9, 2.9, 2.9, 2.9, 2.9], "Sc": [2.94, 2.94, 2.94, 2.94]}, "next_atom_beyond_those_A": 4.06, "Voronoi_volume_A3": 17.5, "from_the_nearest_Al_site_A": 0.0, "Bader_charge_e": 1.46}, "emptiest_Al_site_before_it_was_emptied": {"neighbours_A": {"Sc": [2.89, 2.89, 2.89, 2.89], "Al": [2.89, 2.89, 2.89, 2.89, 2.89, 2.89, 2.89, 2.89]}, "next_atom_beyond_those_A": 4.09, "Voronoi_volume_A3": 17.1}, "nearest_atom_to_that_site_now_A": 2.86, "Mg_to_that_A": 4.09, "over_the_lowest_form_eV": {"r²SCAN": 0.04}}, {"form": "D", "Mg": {"neighbours_A": {"Al": [2.86, 2.87, 2.9, 2.9, 2.95, 2.96, 2.98], "Sc": [2.93, 2.93, 2.97, 2.97]}, "next_atom_beyond_those_A": 3.96, "Voronoi_volume_A3": 19.4, "from_the_nearest_Al_site_A": 0.1, "Bader_charge_e": 1.41}, "emptiest_Al_site_before_it_was_emptied": {"neighbours_A": {"Sc": [2.89, 2.89, 2.89, 2.89], "Al": [2.89, 2.89, 2.89, 2.89, 2.89, 2.89, 2.89, 2.89]}, "next_atom_beyond_those_A": 4.09, "Voronoi_volume_A3": 17.1}, "nearest_atom_to_that_site_now_A": 2.79, "Mg_to_that_A": 2.79, "over_the_lowest_form_eV": {"r²SCAN": 0.07}}], "main_hops": [{"hop": 1, "between_forms": ["D", "D"], "atoms_that_move_A": [["Mg", 2.69]], "Mg_at_the_top": {"neighbours_A": {"Al": [2.61, 2.61, 3.03, 3.03, 3.33, 3.34], "Sc": [2.81, 2.81]}, "next_atom_beyond_those_A": 3.71, "Voronoi_volume_A3": 22.2, "Bader_charge_e": 1.37}, "top_over_its_two_ends_eV": {"r²SCAN": [0.72, 0.72]}, "top_over_the_lowest_form_eV": {"r²SCAN": 0.79}}, {"hop": 2, "between_forms": ["one that isn't listed", "D"], "atoms_that_move_A": [["Al", 2.79]], "Al_at_the_top": {"neighbours_A": {"Al": [2.55, 2.55, 2.98, 2.99], "Sc": [2.77, 2.77]}, "next_atom_beyond_those_A": 3.33, "Voronoi_volume_A3": 21.7, "Bader_charge_e": -0.81}, "top_over_the_lowest_form_eV": {"r²SCAN": 0.99}}, {"hop": 3, "between_forms": ["C", "D"], "atoms_that_move_A": [["Al", 2.85]], "Al_at_the_top": {"neighbours_A": {"Al": [2.55, 2.55, 3.01], "Sc": [2.77, 2.77], "Mg": [2.92]}, "next_atom_beyond_those_A": 3.39, "Voronoi_volume_A3": 21.7, "Bader_charge_e": -0.88}, "top_over_its_two_ends_eV": {"r²SCAN": [1.05, 1.03]}, "top_over_the_lowest_form_eV": {"r²SCAN": 1.09}}], "lowest_route_in_any_direction": {"hops_in_a_repeat": 6, "repeat_A": 4.09, "highest_hop": 3, "migration_barrier_eV": {"r²SCAN": 1.09, "PBEsol": 1.02, "RPBE": 0.95}}}], "at_the_boundary": [{"defect": "Mg in place of Al, with one Al vacancy", "searched": {"PET-MAD": {"starts": 292, "forms": 264, "paths": 429}, "r²SCAN": {"forms": 36, "paths": 26, "further_tops_looked_at": 16}}, "forms": [{"form": "A", "Mg": {"height_A": 0.42, "neighbours_A": {"Al": [2.9, 2.96, 2.96, 3.08, 3.09, 3.13, 3.19, 3.31, 3.32, 3.35], "Sc": [2.91, 2.92, 3.26]}, "next_atom_beyond_those_A": 4.32, "Voronoi_volume_A3": 21.1, "from_the_nearest_Al_site_A": 0.47, "Bader_charge_e": 1.41}, "emptiest_Al_site_before_it_was_emptied": {"height_A": 0.35, "neighbours_A": {"Al": [2.67, 2.78, 2.78, 2.82, 2.85, 2.9, 2.91], "Sc": [2.77, 2.79, 2.84]}, "next_atom_beyond_those_A": 3.46, "Voronoi_volume_A3": 17.1}, "nearest_atom_to_that_site_now_A": 2.55, "Mg_to_that_A": 2.72, "over_the_lowest_form_eV": {"r²SCAN": 0.0}}, {"form": "B", "Mg": {"height_A": 0.58, "neighbours_A": {"Sc": [2.9, 2.91, 3.29], "Al": [2.91, 2.91, 2.93, 2.95, 2.96, 2.99, 3.2, 3.21, 3.24, 3.27, 3.66]}, "next_atom_beyond_those_A": 4.35, "Voronoi_volume_A3": 19.3, "from_the_nearest_Al_site_A": 0.29, "Bader_charge_e": 1.48}, "emptiest_Al_site_before_it_was_emptied": {"height_A": 0.35, "neighbours_A": {"Al": [2.67, 2.78, 2.78, 2.82, 2.85, 2.9, 2.91], "Sc": [2.77, 2.79, 2.84]}, "next_atom_beyond_those_A": 3.46, "Voronoi_volume_A3": 17.1}, "nearest_atom_to_that_site_now_A": 2.58, "Mg_to_that_A": 4.81, "over_the_lowest_form_eV": {"r²SCAN": 0.03}}, {"form": "C", "Mg": {"height_A": 0.51, "neighbours_A": {"Sc": [2.9, 2.9, 3.29], "Al": [2.9, 2.91, 2.94, 2.95, 2.99, 2.99, 3.2, 3.21, 3.25, 3.26]}, "next_atom_beyond_those_A": 4.36, "Voronoi_volume_A3": 19.4, "from_the_nearest_Al_site_A": 0.36, "Bader_charge_e": 1.5}, "emptiest_Al_site_before_it_was_emptied": {"height_A": 1.91, "neighbours_A": {"Al": [2.67, 2.67, 2.82, 2.82, 2.83, 2.83, 2.92, 2.92], "Sc": [2.84, 2.9, 2.9]}, "next_atom_beyond_those_A": 3.89, "Voronoi_volume_A3": 16.6}, "nearest_atom_to_that_site_now_A": 2.63, "Mg_to_that_A": 3.6, "over_the_lowest_form_eV": {"r²SCAN": 0.16}}, {"form": "D", "Mg": {"height_A": 1.87, "neighbours_A": {"Al": [2.72, 2.72, 2.83, 2.84, 2.87, 2.87, 3.04, 3.04], "Sc": [2.94, 2.94, 2.96]}, "next_atom_beyond_those_A": 3.87, "Voronoi_volume_A3": 17.9, "from_the_nearest_Al_site_A": 0.14, "Bader_charge_e": 1.48}, "emptiest_Al_site_before_it_was_emptied": {"height_A": 0.87, "neighbours_A": {"Sc": [2.82, 2.82, 3.1], "Al": [2.84, 2.84, 2.9, 2.9, 2.98, 2.98, 3.04, 3.04]}, "next_atom_beyond_those_A": 3.5, "Voronoi_volume_A3": 18.5}, "nearest_atom_to_that_site_now_A": 2.71, "Mg_to_that_A": 3.76, "over_the_lowest_form_eV": {"r²SCAN": 0.26}}, {"form": "E", "Mg": {"height_A": 0.31, "neighbours_A": {"Al": [2.65, 2.83, 2.9, 2.9, 2.91, 3.06, 3.38], "Sc": [2.82, 2.86, 2.91]}, "next_atom_beyond_those_A": 3.83, "Voronoi_volume_A3": 19.8, "from_the_nearest_Al_site_A": 0.16, "Bader_charge_e": 1.37}, "emptiest_Al_site_before_it_was_emptied": {"height_A": 0.35, "neighbours_A": {"Al": [2.67, 2.78, 2.78, 2.82, 2.85, 2.9, 2.91], "Sc": [2.77, 2.79, 2.84]}, "next_atom_beyond_those_A": 3.46, "Voronoi_volume_A3": 17.1}, "nearest_atom_to_that_site_now_A": 2.63, "Mg_to_that_A": 2.63, "over_the_lowest_form_eV": {"r²SCAN": 0.5}}, {"form": "F", "Mg": {"height_A": 0.1, "neighbours_A": {"Al": [2.68, 2.83, 2.9, 3.03, 3.1, 3.32, 3.37, 3.54], "Sc": [2.79, 3.03, 3.06]}, "next_atom_beyond_those_A": 3.91, "Voronoi_volume_A3": 21.4, "from_the_nearest_Al_site_A": 0.59, "Bader_charge_e": 1.37}, "emptiest_Al_site_before_it_was_emptied": {"height_A": 1.91, "neighbours_A": {"Al": [2.67, 2.67, 2.82, 2.82, 2.83, 2.83, 2.92, 2.92], "Sc": [2.84, 2.9, 2.9]}, "next_atom_beyond_those_A": 3.89, "Voronoi_volume_A3": 16.6}, "nearest_atom_to_that_site_now_A": 2.09, "Mg_to_that_A": 2.09, "over_the_lowest_form_eV": {"r²SCAN": 0.58}}, {"form": "G", "Mg": {"height_A": 3.36, "neighbours_A": {"Al": [2.78, 2.83, 2.94, 2.95, 2.97, 3.03], "Sc": [2.92, 2.97, 3.04, 3.09]}, "next_atom_beyond_those_A": 3.63, "Voronoi_volume_A3": 20.6, "from_the_nearest_Al_site_A": 0.1, "Bader_charge_e": 1.36}, "emptiest_Al_site_before_it_was_emptied": {"height_A": 3.47, "neighbours_A": {"Al": [2.84, 2.86, 2.87, 2.89, 2.91, 2.91, 2.98, 2.98], "Sc": [2.85, 2.87, 2.91, 2.95]}, "next_atom_beyond_those_A": 3.94, "Voronoi_volume_A3": 17.3}, "nearest_atom_to_that_site_now_A": 2.77, "Mg_to_that_A": 2.83, "over_the_lowest_form_eV": {"r²SCAN": 0.77}}, {"form": "H", "Mg": {"height_A": 3.43, "neighbours_A": {"Al": [2.84, 2.84, 2.91, 2.95, 2.99, 3.0, 3.04], "Sc": [2.92, 2.92, 3.02, 3.07]}, "next_atom_beyond_those_A": 3.91, "Voronoi_volume_A3": 19.9, "from_the_nearest_Al_site_A": 0.12, "Bader_charge_e": 1.4}, "emptiest_Al_site_before_it_was_emptied": {"height_A": 3.41, "neighbours_A": {"Al": [2.77, 2.85, 2.85, 2.88, 2.91, 2.96, 3.01], "Sc": [2.86, 2.91, 2.94, 2.98]}, "next_atom_beyond_those_A": 3.58, "Voronoi_volume_A3": 18.0}, "nearest_atom_to_that_site_now_A": 2.67, "Mg_to_that_A": 2.8, "over_the_lowest_form_eV": {"r²SCAN": 0.82}}], "main_hops": [{"hop": 1, "between_forms": ["C", "D"], "atoms_that_move_A": [["Mg", 3.48]], "Mg_at_the_top": {"height_A": 0.89, "neighbours_A": {"Al": [2.63, 2.63, 2.65, 2.65]}, "next_atom_beyond_those_A": 3.28, "Voronoi_volume_A3": 23.3}, "top_over_its_two_ends_eV": {"r²SCAN": [0.94, 0.84]}, "top_over_the_lowest_form_eV": {"r²SCAN": 1.1}}, {"hop": 2, "between_forms": ["one that isn't listed", "G"], "atoms_that_move_A": [["Al", 2.68]], "Al_at_the_top": {"height_A": 2.46, "neighbours_A": {"Al": [2.61, 2.64, 2.83, 3.09], "Sc": [2.81, 2.84]}, "next_atom_beyond_those_A": 3.31, "Voronoi_volume_A3": 22.0, "Bader_charge_e": -0.62}, "top_over_the_lowest_form_eV": {"r²SCAN": 1.32}}, {"hop": 3, "between_forms": ["one that isn't listed", "one that isn't listed"], "atoms_that_move_A": [["Al", 3.01]], "Al_at_the_top": {"height_A": 1.48, "neighbours_A": {"Al": [2.68, 2.72, 2.79, 2.8, 2.81], "Sc": [2.81, 2.91]}, "next_atom_beyond_those_A": 3.21, "Voronoi_volume_A3": 20.7, "Bader_charge_e": -0.33}, "top_over_the_lowest_form_eV": {"r²SCAN": 1.39}}, {"hop": 4, "between_forms": ["E", "F"], "atoms_that_move_A": [["Al", 2.91]], "Al_at_the_top": {"height_A": 0.67, "neighbours_A": {"Mg": [2.6], "Al": [2.7, 2.79, 2.9, 3.12], "Sc": [2.74, 3.18]}, "next_atom_beyond_those_A": 3.45, "Voronoi_volume_A3": 21.5, "Bader_charge_e": -0.63}, "top_over_its_two_ends_eV": {"r²SCAN": [0.9, 0.82]}, "top_over_the_lowest_form_eV": {"r²SCAN": 1.4}}, {"hop": 5, "between_forms": ["G", "H"], "atoms_that_move_A": [["Mg", 2.72]], "Mg_at_the_top": {"height_A": 3.48, "neighbours_A": {"Al": [2.62, 2.69, 3.15, 3.15, 3.17, 3.2], "Sc": [2.82, 2.98]}, "next_atom_beyond_those_A": 3.62, "Voronoi_volume_A3": 23.0, "Bader_charge_e": 1.37}, "top_over_its_two_ends_eV": {"r²SCAN": [0.63, 0.58]}, "top_over_the_lowest_form_eV": {"r²SCAN": 1.4}}], "lowest_route_along_[1-10]": {"hops_in_a_repeat": 22, "repeat_A": {"[1-10]": 11.56, "[11-1]": 0.0}, "highest_hop": 5, "migration_barrier_eV": {"r²SCAN": 1.4, "PBEsol": 1.3, "RPBE": 1.19}}, "lowest_route_along_[11-1]": {"hops_in_a_repeat": 14, "repeat_A": {"[1-10]": 0.0, "[11-1]": 7.08}, "highest_hop": 4, "migration_barrier_eV": {"r²SCAN": 1.4, "PBEsol": 1.28, "RPBE": 1.21}}}], "result": {"in the perfect crystal": {"migration_barrier_eV": {"r²SCAN": 1.09, "PBEsol": 1.02, "RPBE": 0.95}}, "along [1-10]": {"migration_barrier_eV": {"r²SCAN": 1.4, "PBEsol": 1.3, "RPBE": 1.19}}, "along [11-1]": {"migration_barrier_eV": {"r²SCAN": 1.4, "PBEsol": 1.28, "RPBE": 1.21}}, "segregation_energy_eV_negative_if_bound": {"r²SCAN": -0.6, "PBEsol": -0.54, "RPBE": -0.42}, "easiest_top_over_the_lowest_state_in_the_perfect_crystal_eV": {"r²SCAN": 0.8, "PBEsol": 0.75, "RPBE": 0.77}, "easiest_direction_less_the_perfect_crystal_eV": {"r²SCAN": 0.31, "PBEsol": 0.27, "RPBE": 0.24}, "agreement": "The methods agree on the sign. In r²SCAN, PBEsol and RPBE the migration barrier is higher along the boundary. They span 0.07 eV, or 23% of the largest.", "with_the_segregation_energy_counted": {"about": "That difference plus the segregation energy is the change in the activation energy of the flux that this defect carries, while it's dilute and in equilibrium with the perfect crystal. A strongly bound one soon fills its sites, and then gains less. Another defect may carry more.", "easiest_direction_less_the_perfect_crystal_eV": {"r²SCAN": -0.29, "PBEsol": -0.27, "RPBE": -0.18}, "agreement": "The methods agree on the sign. In r²SCAN, PBEsol and RPBE that flux has a lower activation energy along the boundary. They span 0.11 eV, or 38% of the largest."}, "log10_rates": {"about": "The common logarithm of (kT/h) exp(−E/kT), per second, with that migration barrier as E. The prefactor is assumed, and entropies and correlation are left out, so it may be off by a few powers of ten. It's for a defect that is already there.", "at_100_C": {"easiest direction": {"r²SCAN": -6.0, "PBEsol": -4.4, "RPBE": -3.2, "spread": 2.8}, "perfect crystal": {"r²SCAN": -1.8, "PBEsol": -0.9, "RPBE": 0.1, "spread": 1.9}}, "at_400_C": {"easiest direction": {"r²SCAN": 2.7, "PBEsol": 3.6, "RPBE": 4.2, "spread": 1.5}, "perfect crystal": {"r²SCAN": 5.0, "PBEsol": 5.5, "RPBE": 6.0, "spread": 1.0}}}}, "structures": {"of": "Mg in place of Al, with one Al vacancy, at the boundary, relaxed in r²SCAN", "cell_A": [[11.5587, 7.0782, 0.0], [-11.5587, 7.0782, 0.0], [0.0, 0.0, 25.6101]], "boundary_at_z_A": 12.81, "symbols": "Sc Sc Sc Sc Sc Sc Sc Sc Sc Sc Al Al Al Al Al Al Al Al Al Al Al Al Al Al Al Al Al Al Al Al Al Al Al Al Al Al Al Al Al Al Sc Sc Sc Sc Sc Sc Sc Sc Sc Sc Sc Sc Sc Sc Sc Sc Sc Sc Sc Sc Sc Sc Sc Sc Sc Sc Sc Sc Sc Sc Sc Sc Sc Sc Sc Sc Sc Sc Sc Sc Sc Sc Sc Sc Sc Sc Sc Sc Sc Sc Al Al Al Al Al Al Al Al Al Al Al Al Al Al Al Al Al Al Al Al Al Al Al Al Al Al Al Al Al Al Al Al Al Al Al Al Al Al Al Al Al Al Al Al Al Al Al Al Al Al Al Al Al Al Al Al Al Al Al Al Al Al Al Al Al Al Al Al Al Al Al Al Al Al Al Al Al Al Al Al Al Al Al Al Al Al Al Al Al Al Al Al Al Al Al Al Al Al Al Al Al Al Al Al Al Al Al Al Al Al Al Al Al Al Al Al Al Al Al Al Al Al Al Al Al Al Al Al Al Al Al Al Al Al Al Al Al Al Al Al Al Al Al Al Al Al Al Al Mg", "lowest_form_A": [[0.0, 2.24, 0.12], [2.96, 2.21, 0.86], [8.6, 2.21, 0.86], [2.88, 4.8, 23.65], [8.68, 4.8, 23.65], [0.0, 9.32, 0.12], [2.96, 9.29, 0.86], [8.6, 9.29, 0.86], [2.88, 11.88, 23.65], [8.68, 11.88, 23.65], [4.39, 4.61, 0.35], [7.17, 4.61, 0.35], [1.48, 4.7, 0.42], [10.07, 4.7, 0.42], [5.78, 2.12, 0.87], [1.39, 7.02, 1.83], [10.17, 7.02, 1.83], [7.18, 6.94, 1.86], [4.37, 6.94, 1.86], [5.78, 4.84, 23.7], [0.0, 4.73, 23.75], [10.0, 0.05, 24.72], [7.21, 0.09, 24.72], [4.35, 0.09, 24.72], [1.56, 0.05, 24.72], [4.39, 11.69, 0.35], [7.17, 11.69, 0.35], [1.48, 11.78, 0.42], [10.07, 11.78, 0.42], [5.78, 9.2, 0.87], [1.39, 14.1, 1.83], [10.17, 14.1, 1.83], [7.18, 14.02, 1.86], [4.37, 14.02, 1.86], [5.78, 11.91, 23.7], [0.0, 11.81, 23.75], [10.0, 7.13, 24.72], [7.21, 7.17, 24.72], [4.35, 7.17, 24.72], [1.56, 7.13, 24.72], [5.78, 4.57, 2.78], [-0.0, 4.62, 2.78], [8.67, 6.97, 4.36], [2.88, 6.97, 4.36], [-0.0, 2.26, 5.97], [5.78, 2.25, 6.01], [2.88, 4.62, 7.75], [8.66, 4.62, 7.76], [5.78, 6.96, 9.33], [-0.02, 6.99, 9.4], [8.64, 2.31, 10.99], [2.86, 2.29, 10.85], [-0.01, 4.83, 12.91], [8.68, 4.83, 13.62], [2.91, 4.84, 13.67], [5.8, 2.49, 15.52], [-0.01, 2.45, 15.59], [2.9, 0.09, 17.16], [8.68, 0.11, 17.13], [0.0, 4.8, 18.78], [5.79, 4.82, 18.78], [8.67, 2.46, 20.56], [2.9, 2.46, 20.56], [5.78, 0.13, 22.14], [0.0, 0.09, 22.21], [5.78, 11.65, 2.78], [0.0, 11.7, 2.78], [8.67, 14.05, 4.37], [2.88, 14.05, 4.36], [-0.01, 9.34, 5.99], [5.78, 9.33, 6.0], [2.89, 11.7, 7.77], [8.66, 11.7, 7.77], [5.78, 14.07, 9.38], [0.0, 14.06, 9.4], [8.68, 9.36, 10.84], [2.89, 9.36, 10.85], [0.01, 11.9, 12.91], [8.61, 11.95, 13.66], [2.97, 11.94, 13.67], [5.79, 9.56, 15.58], [0.04, 9.52, 15.62], [2.9, 7.17, 17.16], [8.68, 7.17, 17.14], [0.01, 11.88, 18.77], [5.78, 11.91, 18.8], [8.67, 9.54, 20.56], [2.9, 9.54, 20.57], [5.78, 7.2, 22.14], [0.0, 7.17, 22.21], [8.66, 4.58, 2.75], [2.9, 4.57, 2.74], [1.42, 2.22, 3.41], [10.14, 2.22, 3.41], [7.22, 2.21, 3.48], [4.34, 2.2, 3.48], [-0.0, 6.99, 4.36], [5.78, 6.97, 4.36], [1.44, 4.63, 5.22], [10.11, 4.62, 5.23], [7.22, 4.62, 5.23], [4.33, 4.62, 5.23], [8.67, 2.26, 6.02], [2.88, 2.26, 6.0], [4.32, 6.97, 6.86], [7.23, 6.96, 6.86], [10.12, 6.97, 6.86], [1.43, 6.98, 6.87], [-0.01, 4.63, 7.75], [5.77, 4.6, 7.75], [7.23, 2.25, 8.53], [4.34, 2.25, 8.5], [10.1, 2.26, 8.53], [1.43, 2.25, 8.47], [8.66, 6.96, 9.38], [2.89, 6.97, 9.37], [1.47, 4.71, 10.36], [10.06, 4.69, 10.37], [7.19, 4.67, 10.42], [4.32, 4.67, 10.4], [5.77, 2.32, 11.03], [-0.01, 2.35, 10.94], [1.53, 7.04, 11.91], [4.31, 7.0, 11.9], [7.26, 7.01, 11.89], [10.03, 7.04, 11.9], [4.24, 2.36, 13.21], [10.2, 2.34, 13.26], [1.45, 2.37, 13.23], [10.2, 0.03, 14.64], [1.4, 0.04, 14.63], [4.42, 0.11, 14.67], [7.23, 0.16, 14.62], [2.89, 2.5, 15.57], [8.67, 2.48, 15.46], [10.15, 4.83, 16.2], [1.42, 4.84, 16.22], [4.35, 4.85, 16.25], [7.24, 4.83, 16.2], [0.0, 0.08, 17.15], [5.79, 0.11, 17.15], [10.11, 2.45, 18.02], [1.45, 2.44, 18.03], [4.34, 2.45, 18.01], [7.23, 2.45, 18.0], [2.89, 4.8, 18.78], [8.68, 4.8, 18.77], [7.24, 0.12, 19.65], [4.33, 0.12, 19.66], [1.44, 0.1, 19.67], [10.12, 0.1, 19.67], [0.0, 2.45, 20.55], [5.78, 2.48, 20.54], [4.34, 4.85, 21.27], [7.23, 4.85, 21.27], [1.44, 4.82, 21.28], [10.13, 4.82, 21.28], [2.9, 0.12, 22.19], [8.66, 0.12, 22.18], [10.07, 2.38, 23.17], [1.5, 2.38, 23.17], [4.36, 2.41, 23.28], [7.2, 2.42, 23.28], [8.66, 11.66, 2.75], [2.9, 11.65, 2.75], [1.42, 9.3, 3.42], [10.13, 9.3, 3.41], [7.22, 9.28, 3.47], [4.33, 9.28, 3.47], [0.0, 14.06, 4.35], [5.78, 14.05, 4.36], [1.44, 11.7, 5.22], [10.11, 11.71, 5.23], [7.22, 11.7, 5.24], [4.34, 11.7, 5.24], [8.68, 9.34, 5.98], [2.88, 9.34, 5.99], [4.33, 14.05, 6.88], [7.23, 14.05, 6.89], [10.11, 14.06, 6.88], [1.44, 14.05, 6.87], [-0.0, 11.7, 7.75], [5.78, 11.69, 7.77], [7.23, 9.31, 8.47], [4.33, 9.31, 8.47], [10.12, 9.33, 8.47], [1.43, 9.34, 8.49], [8.64, 14.07, 9.42], [2.9, 14.05, 9.39], [1.5, 11.77, 10.36], [10.04, 11.8, 10.38], [7.2, 11.76, 10.5], [4.36, 11.75, 10.48], [5.78, 9.33, 10.89], [0.01, 9.43, 10.95], [1.55, 14.11, 11.91], [4.33, 14.08, 11.93], [7.17, 14.05, 11.93], [9.97, 14.12, 11.94], [7.18, 9.54, 13.16], [4.41, 9.54, 13.16], [10.07, 9.45, 13.22], [1.49, 9.45, 13.23], [5.79, 12.02, 13.66], [10.19, 7.11, 14.62], [1.4, 7.12, 14.64], [4.38, 7.18, 14.63], [7.21, 7.17, 14.62], [2.92, 9.56, 15.54], [8.66, 9.56, 15.54], [10.14, 11.92, 16.22], [1.44, 11.92, 16.21], [4.35, 11.93, 16.28], [7.22, 11.96, 16.25], [0.01, 7.15, 17.17], [5.79, 7.16, 17.13], [10.11, 9.52, 18.02], [1.46, 9.52, 18.04], [4.34, 9.52, 18.03], [7.23, 9.53, 18.03], [2.89, 11.89, 18.79], [8.68, 11.89, 18.78], [7.24, 7.19, 19.65], [4.34, 7.19, 19.66], [1.45, 7.17, 19.67], [10.12, 7.18, 19.67], [0.0, 9.53, 20.55], [5.78, 9.56, 20.55], [4.33, 11.93, 21.28], [7.23, 11.93, 21.27], [1.43, 11.9, 21.28], [10.12, 11.91, 21.28], [2.91, 7.2, 22.19], [8.66, 7.2, 22.18], [10.06, 9.46, 23.17], [1.49, 9.46, 23.18], [4.36, 9.49, 23.28], [7.2, 9.49, 23.28], [5.8, 4.81, 13.23]], "top_of_the_easiest_route_A": [[0.0, 2.24, 0.12], [2.96, 2.21, 0.86], [8.6, 2.21, 0.86], [2.88, 4.8, 23.65], [8.68, 4.8, 23.65], [0.0, 9.32, 0.12], [2.96, 9.29, 0.86], [8.6, 9.29, 0.86], [2.88, 11.88, 23.65], [8.68, 11.88, 23.65], [4.39, 4.61, 0.35], [7.17, 4.61, 0.35], [1.48, 4.7, 0.42], [10.07, 4.7, 0.42], [5.78, 2.12, 0.87], [1.39, 7.02, 1.83], [10.17, 7.02, 1.83], [7.18, 6.94, 1.86], [4.37, 6.94, 1.86], [5.78, 4.84, 23.7], [0.0, 4.73, 23.75], [10.0, 0.05, 24.72], [7.21, 0.09, 24.72], [4.35, 0.09, 24.72], [1.56, 0.05, 24.72], [4.39, 11.69, 0.35], [7.17, 11.69, 0.35], [1.48, 11.78, 0.42], [10.07, 11.78, 0.42], [5.78, 9.2, 0.87], [1.39, 14.1, 1.83], [10.17, 14.1, 1.83], [7.18, 14.02, 1.86], [4.37, 14.02, 1.86], [5.78, 11.91, 23.7], [0.0, 11.81, 23.75], [10.0, 7.13, 24.72], [7.21, 7.17, 24.72], [4.35, 7.17, 24.72], [1.56, 7.13, 24.72], [5.78, 4.57, 2.78], [-0.0, 4.62, 2.78], [8.67, 6.97, 4.36], [2.88, 6.97, 4.35], [-0.01, 2.26, 5.97], [5.77, 2.25, 6.0], [2.88, 4.62, 7.75], [8.66, 4.62, 7.77], [5.78, 6.95, 9.33], [-0.03, 7.0, 9.4], [8.73, 2.27, 10.82], [2.78, 2.32, 10.88], [0.03, 4.82, 12.91], [8.62, 4.85, 13.63], [3.05, 4.75, 13.55], [5.76, 2.51, 15.52], [-0.03, 2.44, 15.61], [2.89, 0.11, 17.14], [8.69, 0.09, 17.17], [0.01, 4.81, 18.78], [5.78, 4.83, 18.79], [8.67, 2.46, 20.57], [2.9, 2.46, 20.56], [5.78, 0.13, 22.14], [0.0, 0.09, 22.21], [5.78, 11.65, 2.78], [0.0, 11.7, 2.78], [8.67, 14.05, 4.36], [2.88, 14.05, 4.36], [0.0, 9.34, 5.97], [5.78, 9.32, 6.0], [2.9, 11.71, 7.77], [8.66, 11.7, 7.75], [5.78, 14.11, 9.4], [0.0, 14.08, 9.4], [8.65, 9.35, 10.85], [2.9, 9.38, 10.84], [0.02, 11.92, 12.92], [8.61, 11.93, 13.69], [2.97, 11.97, 13.65], [5.79, 9.58, 15.59], [0.05, 9.51, 15.6], [2.9, 7.17, 17.16], [8.68, 7.17, 17.16], [0.01, 11.89, 18.78], [5.78, 11.91, 18.82], [8.67, 9.54, 20.57], [2.9, 9.54, 20.57], [5.78, 7.2, 22.14], [0.0, 7.17, 22.21], [8.66, 4.58, 2.74], [2.9, 4.58, 2.74], [1.42, 2.22, 3.4], [10.14, 2.22, 3.4], [7.22, 2.21, 3.48], [4.33, 2.21, 3.47], [-0.0, 6.99, 4.35], [5.78, 6.97, 4.35], [1.44, 4.63, 5.22], [10.11, 4.63, 5.22], [7.22, 4.62, 5.23], [4.33, 4.62, 5.22], [8.67, 2.26, 6.0], [2.88, 2.26, 6.01], [4.32, 6.96, 6.85], [7.23, 6.96, 6.86], [10.12, 6.97, 6.87], [1.43, 6.98, 6.86], [-0.02, 4.63, 7.74], [5.77, 4.6, 7.75], [7.21, 2.26, 8.49], [4.32, 2.27, 8.52], [10.14, 2.26, 8.46], [1.41, 2.26, 8.47], [8.65, 6.95, 9.39], [2.89, 6.97, 9.37], [1.44, 4.72, 10.32], [10.07, 4.71, 10.37], [7.14, 4.6, 10.49], [4.3, 4.68, 10.37], [5.16, 2.83, 12.14], [-0.05, 2.36, 10.94], [1.58, 7.03, 11.89], [4.36, 6.98, 11.89], [7.21, 6.96, 11.9], [10.0, 7.04, 11.91], [10.19, 2.37, 13.22], [1.39, 2.34, 13.23], [5.82, 5.03, 13.73], [10.2, 0.04, 14.64], [1.37, 0.04, 14.63], [4.36, 0.16, 14.64], [7.13, 0.02, 14.75], [2.9, 2.48, 15.49], [8.71, 2.51, 15.6], [10.16, 4.84, 16.2], [1.44, 4.82, 16.18], [4.32, 4.84, 16.24], [7.24, 4.84, 16.25], [0.0, 0.08, 17.16], [5.78, 0.12, 17.18], [10.13, 2.44, 18.04], [1.46, 2.45, 18.01], [4.34, 2.46, 18.01], [7.23, 2.46, 18.02], [2.89, 4.81, 18.78], [8.68, 4.81, 18.79], [7.23, 0.12, 19.66], [4.33, 0.12, 19.66], [1.44, 0.11, 19.67], [10.13, 0.1, 19.68], [0.0, 2.45, 20.55], [5.78, 2.48, 20.54], [4.33, 4.85, 21.28], [7.23, 4.85, 21.27], [1.44, 4.83, 21.28], [10.13, 4.83, 21.28], [2.9, 0.12, 22.19], [8.66, 0.12, 22.19], [10.07, 2.38, 23.18], [1.49, 2.38, 23.17], [4.36, 2.42, 23.28], [7.2, 2.42, 23.28], [8.66, 11.66, 2.75], [2.9, 11.66, 2.75], [1.42, 9.3, 3.41], [10.13, 9.3, 3.4], [7.22, 9.28, 3.47], [4.34, 9.28, 3.47], [-0.0, 14.06, 4.35], [5.78, 14.05, 4.36], [1.44, 11.71, 5.22], [10.11, 11.71, 5.22], [7.22, 11.7, 5.23], [4.33, 11.71, 5.24], [8.67, 9.34, 5.98], [2.88, 9.35, 5.98], [4.33, 14.06, 6.89], [7.22, 14.05, 6.87], [10.11, 14.06, 6.86], [1.44, 14.06, 6.87], [0.0, 11.71, 7.75], [5.78, 11.7, 7.78], [7.22, 9.31, 8.46], [4.33, 9.32, 8.46], [10.11, 9.33, 8.47], [1.44, 9.34, 8.47], [8.63, 14.05, 9.38], [2.92, 14.08, 9.4], [1.51, 11.8, 10.37], [10.04, 11.78, 10.37], [7.19, 11.73, 10.4], [4.36, 11.81, 10.53], [5.78, 9.33, 10.89], [0.04, 9.46, 10.93], [1.56, 14.12, 11.92], [4.37, 14.2, 11.94], [7.18, 13.92, 11.92], [9.97, 14.1, 11.93], [7.16, 9.52, 13.16], [4.4, 9.53, 13.16], [10.07, 9.45, 13.22], [1.51, 9.45, 13.22], [5.78, 12.01, 13.67], [10.16, 7.12, 14.63], [1.43, 7.08, 14.6], [4.37, 7.19, 14.65], [7.21, 7.21, 14.67], [2.92, 9.58, 15.55], [8.66, 9.57, 15.56], [10.15, 11.92, 16.22], [1.44, 11.92, 16.21], [4.36, 11.97, 16.26], [7.23, 11.92, 16.31], [0.02, 7.14, 17.15], [5.78, 7.17, 17.15], [10.11, 9.52, 18.04], [1.46, 9.52, 18.04], [4.34, 9.53, 18.04], [7.22, 9.52, 18.04], [2.89, 11.9, 18.78], [8.68, 11.89, 18.8], [7.23, 7.19, 19.66], [4.34, 7.19, 19.66], [1.45, 7.18, 19.67], [10.12, 7.18, 19.68], [0.01, 9.53, 20.56], [5.78, 9.56, 20.56], [4.33, 11.93, 21.28], [7.23, 11.93, 21.28], [1.44, 11.91, 21.28], [10.13, 11.9, 21.29], [2.91, 7.2, 22.19], [8.66, 7.2, 22.19], [10.07, 9.46, 23.18], [1.5, 9.46, 23.18], [4.36, 9.49, 23.28], [7.2, 9.49, 23.28], [7.44, 2.2, 13.22]]}, "run_times": ["search for forms and paths on the learned potential PET-MAD (239 atoms): 2,739 s on 16 vCPUs (AMD EPYC).", "r²SCAN relaxations of forms, paths and saddles in the DFT code, 24 runs (239 atoms): 8 to 193 s each on one H100.", "force constants on the learned potential PET-MAD, from which DFT's optimiser starts, 22 runs (239 atoms): 90 to 556 s each on 8 vCPUs (AMD EPYC, Intel Xeon).", "search for forms and paths on the learned potential PET-MAD, 16 runs (107 to 239 atoms): 2 to 827 s each on 8 vCPUs (AMD EPYC, Intel Xeon).", "r²SCAN relaxations of forms, paths and saddles in the DFT code, 9 runs (107 to 239 atoms): 169 to 1,028 s each on 8 vCPUs (AMD EPYC 9755, Intel Xeon).", "r²SCAN single point, with a search for lower electronic states, in the DFT code, 13 runs (239 atoms): 40 to 51 s each on one H100.", "PBEsol stresses of the perfect crystal, for its lattice, in the DFT code (4 atoms): 5 s on 16 vCPUs (AMD EPYC).", "PBEsol single point, with a search for lower electronic states, in the DFT code, 5 runs (239 atoms): 24 to 33 s each on one H100.", "RPBE stresses of the perfect crystal, for its lattice, in the DFT code (4 atoms): 5 s on 16 vCPUs (AMD EPYC).", "RPBE single point, with a search for lower electronic states, in the DFT code, 5 runs (239 atoms): 25 to 28 s each on one H100.", "r²SCAN single point, with a search for lower electronic states, in the DFT code (240 atoms): 1,239 s on 16 vCPUs (AMD EPYC).", "PBEsol single point, with a search for lower electronic states, in the DFT code (240 atoms): 476 s on 16 vCPUs (AMD EPYC).", "RPBE single point, with a search for lower electronic states, in the DFT code (240 atoms): 555 s on 16 vCPUs (AMD EPYC).", "r²SCAN single point, with a search for lower electronic states, in the DFT code, 8 runs (107 to 108 atoms): 149 to 322 s each on 8 vCPUs (AMD EPYC, AMD EPYC 9755).", "PBEsol single point, with a search for lower electronic states, in the DFT code, 4 runs (107 to 108 atoms): 59 to 152 s each on 8 vCPUs (AMD EPYC, AMD EPYC 9755, Intel Xeon).", "RPBE single point, with a search for lower electronic states, in the DFT code, 4 runs (107 to 108 atoms): 64 to 161 s each on 8 vCPUs (AMD EPYC, Intel Xeon)."]}